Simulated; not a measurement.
{"property": "ideal shear strength", "host": "SiC", "host_structure": "6H", "load": "shear on (1 0 -1 0) along [-1 2 -1 0]", "series": ["Ideal strengths of 6H-SiC", "The ideal strength of 6H crystals in shear on (1 0 -1 0) along [-1 2 -1 0]"], "definition": "The crystal's (1 0 -1 0) planes, whose normal is z, are sheared evenly towards [-1 2 -1 0], which is x, with its atoms and the other five stresses relaxed. The ideal strength is the first peak of the true stress against the engineering strain, along a path that keeps the cell's periodicity and the symmetry that the load leaves. It is an upper bound for a crystal with no defects, and real ones usually fail far below it.", "method": "r²SCAN, PBEsol and RPBE each relaxed the crystal and followed its own path, in VASP 6.6.1 (a patched build), in a cell of 12 atoms with 1,024 k-points and Gaussian smearing of 0.1 eV. All values are from plane waves to 600 eV and the PAW datasets Si and C_GW_new. Stresses were corrected for the basis's Pulay stress. An optimiser of ours relaxed whatever the load's symmetry leaves free, until what was left should change the stress by about 1% or 0.02 GPa, though a point, even the peak, can be some 6% high where the crystal is about to give way. The highest point was then nudged, within that symmetry, and relaxed again more tightly. A fall of under 2% or 0.03 GPa isn't counted as a peak. The peak is the highest calculated point, so its strain can be off by half a step, and its stress can be about 2% low. HSE06 is a single point at r²SCAN's peak, on 25 k-points. Its stress is the slope of its energy along that path, with r²SCAN's change to the finer mesh added, so it only estimates its own peak. The runs had no spin, and at the highest stress a start from parallel moments found no lower state. r²SCAN's path was tested near its highest stress, and further back if it was unstable there. The test took the phonons by finite displacements (Phonopy), at Γ alone, and long waves in every direction from the elastic constants under that stress. It misses instabilities at other wavevectors, and any that has healed by that strain. Wavevectors are in the conventional cell's reciprocal vectors. Gaps are those on the k-mesh. There is no spin–orbit coupling, zero-point motion or temperature.", "known_errors": "On the cases calculated so far, the main method missed its check against published measurements, most of them taken from abstracts or at second hand: a crystal's lowest limit in shear differed from the stress at an indenter's first pop-in by 38% (1.9 GPa) at the median of 22 crystals, and was the higher in 12, and the order was right in 83% of the pairs whose measurements differ by over 30%. In a sample of cases, a finer k-mesh with less smearing moved most peaks by under 1%, but several metals' by up to 7%. Where a curve pauses, the mesh can also decide whether that pause counts as the first peak, and so change the value severalfold. Single points in a second code, our DFT code, on the same structures gave most peak stresses within 2%, and all over 1 GPa within 6%. Where PBEsol's peak was estimated in the same way as HSE06's, as a test, it missed that functional's own by 1% at the median, but by over 10% in a few cases.", "peak_stress_GPa": {"r2SCAN": 38.2, "PBEsol": 32.3, "RPBE": 33.2, "HSE06": 38.1}, "agreement": "The methods span 5.9 GPa, or 17% of their mean size.", "strain_at_the_peak_percent": {"r2SCAN": 28.0, "PBEsol": 28.0, "RPBE": 28.0}, "how_the_path_ends": {"r2SCAN, PBEsol and RPBE": "The stress passes through a smooth peak."}, "earlier_instability": "In r²SCAN no tested phonon or long wave is clearly unstable at a strain of 24.5%, where the stress is 97% of its highest.", "peak_stress_over_modulus_under_this_load_r2SCAN": 0.184, "unstrained_crystal": {"space_group": "P6_3mc (186)", "conventional_cell_to_which_the_indices_refer": {"r2SCAN": {"a_ang": 3.077, "c_ang": 15.102, "gamma": 120.0}, "PBEsol": {"a_ang": 3.081, "c_ang": 15.115, "gamma": 120.0}, "RPBE": {"a_ang": 3.108, "c_ang": 15.252, "gamma": 120.0}}, "modulus_under_this_load_from_the_elastic_constants_r2SCAN_GPa": 208, "the_same_from_a_parabola_through_the_path's_first_three_points_r2SCAN_GPa": 208, "structure_r2SCAN": {"cell_ang": [[-1.539, 0.0, 2.665], [3.077, 0.0, 0.0], [0.0, 15.102, 0.0]], "atoms_ang": ["Si 0.000 -0.001 0.000", "Si 0.000 7.550 0.000", "Si 1.539 2.518 0.888", "Si 0.000 10.068 1.777", "Si 0.000 5.032 1.777", "Si 1.539 12.583 0.888", "C 0.000 1.893 0.000", "C 0.000 9.443 0.000", "C 1.539 4.405 0.888", "C 0.000 11.956 1.777", "C 0.000 6.919 1.777", "C 1.539 14.470 0.888"]}}, "path_r2SCAN": {"columns": ["strain_percent", "stress_GPa", "energy_meV_per_atom", "volume_change_percent", "strain_along_z_percent", "the_Si–C_bond_that_stretches_most_ang", "gap_eV"], "rows": ["0.0 | 0.0 | 0.0 | 0.0 | 0.0 | 1.884 | 2.4", "1.4 | 2.9 | 1.3 | 0.0 | 0.0 | 1.889 | 2.27", "3.5 | 7.22 | 8.2 | 0.0 | 0.1 | 1.897 | 2.06", "7.0 | 14.2 | 32.4 | 0.0 | 0.4 | 1.911 | 1.68", "10.5 | 20.6 | 71.7 | 0.0 | 0.8 | 1.924 | 1.22", "14.0 | 26.2 | 124.8 | 0.0 | 1.4 | 1.939 | 0.73", "17.5 | 31.0 | 190.0 | -0.1 | 2.1 | 1.955 | 0.26", "21.0 | 34.7 | 264.7 | -0.3 | 2.9 | 1.969 | 0.0", "24.5 | 37.1 | 346.0 | -0.6 | 3.6 | 1.982 | 0.0", "28.0 | 38.2 | 431.4 | -1.1 | 4.2 | 1.993 | 0.0", "31.5 | 38.2 | 517.6 | -1.8 | 4.8 | 2.0 | 0.0", "35.0 | 36.9 | 602.4 | -2.7 | 5.2 | 2.003 | 0.0"]}, "tests_of_stability_r2SCAN": {"columns": ["strain_percent", "lowest_phonon", "stiffness_of_the_softest_long_wave_GPa"], "rows": ["24.5 | 3.99 THz at Γ | 45.0"]}, "path_PBEsol_strain_percent_and_stress_GPa": "0.0 0.0; 1.4 2.65; 3.5 6.59; 7.0 12.9; 10.5 18.7; 14.0 23.8; 17.5 27.7; 21.0 30.4; 24.5 31.8; 28.0 32.3; 31.5 31.8; 35.0 30.1", "path_RPBE_strain_percent_and_stress_GPa": "0.0 0.0; 1.4 2.62; 3.5 6.5; 7.0 12.7; 10.5 18.5; 14.0 23.6; 17.5 27.8; 21.0 30.8; 24.5 32.5; 28.0 33.2; 31.5 32.9; 35.0 31.8", "at_the_highest_stress_r2SCAN": {"space_group": "P2_1 (4)", "stresses_xx_yy_zz_yz_xz_xy_GPa_tension_positive": [0.02, 0.02, 0.0, 0.0, 38.2, 0.0], "bonds_in_the_cell_with_their_lengths_unstrained_and_here_ang": ["4 Si–C: 1.88 to 1.99", "2 Si–C: 1.89 to 1.99", "4 Si–C: 1.88 to 1.96", "2 Si–C: 1.89 to 1.96", "2 Si–C: 1.89 to 1.88", "2 Si–C: 1.89 to 1.87", "2 Si–C: 1.89 to 1.86", "2 Si–C: 1.88 to 1.82", "2 Si–C: 1.89 to 1.82", "2 Si–C: 1.88 to 1.81"], "structure": {"cell_ang": [[-0.739, 0.0, 2.778], [2.971, 0.0, 0.0], [0.0, 14.841, 0.0]], "atoms_ang": ["Si 0.263 -0.008 -0.194", "Si -0.263 7.412 0.194", "Si 1.960 2.475 0.757", "Si 0.271 9.896 2.021", "Si 0.480 4.940 1.865", "Si 1.752 12.361 0.913", "C 0.366 1.865 -0.268", "C -0.366 9.286 0.268", "C 1.851 4.335 0.843", "C 0.381 11.755 1.935", "C 0.370 6.800 1.949", "C 1.861 14.221 0.829"]}}, "gaps_there_on_HSE06's_mesh_eV": {"HSE06": 0.0, "r2SCAN": 0.0}, "run_times": ["r²SCAN relaxation of the crystal, in VASP (12 atoms): 296 s on 32 vCPUs (Intel Xeon).", "r²SCAN relaxations along the path, in VASP, 3 runs (12 atoms): 551 to 1,408 s each on 32 vCPUs (AMD EPYC).", "r²SCAN single point at the peak, and a trial of moments, in VASP (12 atoms): 469 s on 32 vCPUs (AMD EPYC).", "HSE06 single point at the peak, in VASP (12 atoms): 171 s on 32 vCPUs (AMD EPYC).", "r²SCAN single point at the peak, in VASP (12 atoms): 42 s on 32 vCPUs (AMD EPYC).", "r²SCAN phonons and stiffness of the unstrained crystal, in VASP (36 atoms): 3,722 s on 32 vCPUs (AMD EPYC).", "r²SCAN phonons and stiffness of the strained crystal, in VASP (12 atoms): 3,603 s on 32 vCPUs (AMD EPYC).", "PBEsol relaxation of the crystal, in VASP (12 atoms): 91 s on 32 vCPUs (AMD EPYC).", "PBEsol relaxations along the path, in VASP (12 atoms): 1,362 s on 32 vCPUs (AMD EPYC).", "RPBE relaxation of the crystal, in VASP (12 atoms): 115 s on 32 vCPUs (Intel Xeon).", "RPBE relaxations along the path, in VASP, 2 runs (12 atoms): 215 to 1,269 s each on 32 vCPUs (Intel Xeon)."]}